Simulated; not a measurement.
{"material": "R-3c Ga₂O₃(01-12) on Pnnm FeSe₂(010)", "family": "junctions of semiconductors and insulators", "design": {"substrate": "FeSe2", "film": "Ga2O3 R-3c", "fit": 1}, "method": "One abrupt interface between two stoichiometric slabs in vacuum, at 0 K, with the film strained to the substrate. Indices are on the axes of each space group's standard setting. Each crystal was relaxed beforehand in r²SCAN+rVV10 in VASP. The learned potential PET-MAD ranked its faces and endings, and with D3 chose the arrangement, and but for magnetic metals and some other magnets set the film's thinning and inner displacements and each slab's far face, which DFT holds as they are. r²SCAN+rVV10 in our DFT code (PAW, 480 eV, dipole correction) relaxed up to 6 Å on each side of the interface, and the same atoms of each slab alone, for up to three pairs of endings. The values are those of the pair with the highest work of separation less the cost of its two cuts, which is the potential's less what the bare slabs gain in DFT. Band edges are those of the unstrained bulk crystals in HSE06, plus any spin–orbit shift, lined up by the atoms' potentials in each slab's middle, and followed to the interface along any field there. The spin–orbit shifts of FeSe₂ and Ga₂O₃ are from r²SCAN in VASP.", "check_against_measurements": {"summary": "The valence offsets were compared with published measurements on 103 pairs, whatever face was measured, and the conduction offsets on 40, many of them derived from measured gaps. They were 0.91 and 0.93 eV off (root mean square). Half of the valence offsets were within 0.38 eV, but 19 missed by over 1 eV, and the worst by 3.9 eV. Sorted afterwards, those with a face that is said to be made neutral by a partly filled plane, or with a warning of a field, did no better than predicting no change, and those with a gap of over 6 eV were about 1.2 eV off. The work and the dipole are unchecked. About a fifth of the library was added after this comparison: most of its magnets, ordered alloys and semimetals, every crystal of over 24 atoms, and those with Pr, Nd or a noble gas.", "properties": {"valence offset": {"bar": "missed, with a mean error in a change of 0.92 eV, against a bar of 0.35 and 1.76 for predicting no change", "least_change_taken_as_resolved": "0.95 eV"}, "conduction offset": {"bar": "missed, with a mean error in a change of 0.70 eV, against a bar of 0.35 and 1.42 for predicting no change", "least_change_taken_as_resolved": "0.95 eV"}}}, "known_limit": "Our DFT code often warns that a k-mesh, which is shifted off Γ, lacks the crystal's symmetry. For 107 bulk crystals with that warning, the HSE06 gaps were within 0.1 eV of VASP's. Its effect on the slabs is untested.", "warnings": ["Nothing tests how far the two crystals would react in time, or whether this interface could be grown. Other faces, endings or oxygen contents can give very different values."], "caution": "Some of these results are doubtful; see the notes after them.", "substrate": {"formula": "FeSe2", "space_group": "Pnnm", "lattice_lengths_A": [4.77, 5.745, 3.572], "face": "(010)", "cells_in_the_ending": 1, "outer_planes_before_relaxing": "Se, Fe at 0.8 Å, Se at 1.5 Å, Se at 2.9 Å", "on_the_relaxed_bare_face": "each element's outermost atom lies at a depth of 0.0 Å for Se and 0.9 Å for Fe", "hse06_gap_eV": 1.55, "r2scan_rvv10_gap_without_spin_orbit_coupling_eV": 0.79, "spin_orbit_coupling_included": true, "bare_ionisation_energy_eV": 5.53, "bare_electron_affinity_eV": 3.98}, "film": {"formula": "Ga2O3", "space_group": "R-3c", "lattice_lengths_A": [4.985, 4.985, 13.421], "face": "(01-12)", "cells_in_the_ending": 1, "outer_planes_before_relaxing": "O₂, Ga₂ at 0.3 Å, O₂ at 1.1 Å, Ga₂ at 1.9 Å", "on_the_relaxed_bare_face": "each element's outermost atom lies at a depth of 0.0 Å for O and 0.4 Å for Ga", "note": "The lattice lengths are the unstrained crystal's, and the bare levels the strained film's.", "hse06_gap_eV": 4.63, "r2scan_rvv10_gap_without_spin_orbit_coupling_eV": 3.53, "spin_orbit_coupling_included": true, "bare_ionisation_energy_eV": 8.11, "bare_electron_affinity_eV": 3.48}, "fit": "2 cells of Ga₂O₃(01-12) on 3 of FeSe₂(010), with [2-1-10] along [100], in 51.1 Å² and 172 atoms; the film is strained by +0.7% and −4.3% in the plane and +2.5% along its normal", "values": {"valence_offset_eV": -2.89, "conduction_offset_eV": 0.19, "work_of_separation_J_per_m2": 1.05, "shortest_distance_across_A": 2.16, "interface_dipole_eV": -0.31, "alignment": "straddling (type I), with the lower conduction edge in FeSe₂ and the higher valence edge in FeSe₂"}, "standard_errors": {}, "definitions": {"valence_offset_eV": "The film's valence edge less the substrate's.", "conduction_offset_eV": "The film's conduction edge less the substrate's.", "work_of_separation_J_per_m2": "The energy to part the interface into two relaxed slabs, with the film still strained.", "shortest_distance_across_A": "The shortest distance between an atom of the substrate and one of the film.", "interface_dipole_eV": "How far joining raises the film's levels against the substrate's, from where a common vacuum level puts them."}, "search": ["the learned potential PET-MAD, with D3's dispersion, relaxed 32 placings, and has a work of separation of 1.01 J/m² for this one", "FeSe₂ ends, before relaxing and in one cell of its face, in Se, Fe at 0.8 Å, Se at 1.5 Å, Se at 2.9 Å", "Ga₂O₃ ends, before relaxing and in one cell of its face, in O₂, Ga₂ at 0.3 Å, O₂ at 1.1 Å, Ga₂ at 1.9 Å"], "other_endings": [], "bonding": "shortest distance across 2.16 Å (O–Fe, the film's atom first); contacts within 1.17 times their covalent radii and 0.7 Å of both atoms' shortest: O–Fe 3.9 per nm² at 2.16–2.23 Å, Ga–Se 5.9 per nm² at 2.48–2.73 Å", "structure": {"cell_A": [[0.0, 4.77, 0.0], [-10.715, 0.0, 0.0], [0.0, 0.0, 53.76]], "symbols": "Se Fe Se Se Fe Se Se Fe Se Se Fe Se Se Fe Se Se Fe Se Se Fe Se Se Fe Se Se Fe Se Se Fe Se Se Fe Se Se Fe Se Se Fe Se Se Fe Se Se Fe Se Se Fe Se Se Fe Se Se Fe Se Se Fe Se Se Fe Se Se Fe Se Se Fe Se Se Fe Se Se Fe Se O O Ga Ga O O Ga Ga O O O O Ga Ga O O Ga Ga O O O O Ga Ga O O Ga Ga O O O O Ga Ga O O Ga Ga O O O O Ga Ga O O Ga Ga O O O O Ga Ga O O Ga Ga O O O O Ga Ga O O Ga Ga O O O O Ga Ga O O Ga Ga O O O O Ga Ga O O Ga Ga O O O O Ga Ga O O Ga Ga O O", "substrate_atoms": 72, "positions_from_the_learned_potential_A": [[-7.14, 3.74, 6.61], [-5.36, 2.48, 7.51], [-7.14, 1.02, 8.08], [-5.36, 3.42, 9.52], [-7.14, 4.76, 10.27], [-5.36, 1.37, 11.02], [-7.14, 3.75, 12.38], [-5.36, 2.39, 13.14], [-7.14, 1.02, 13.89], [-5.36, 3.4, 15.26], [-7.14, 0.0, 16.01], [-5.36, 1.37, 16.76], [-7.14, 3.75, 18.13], [-5.36, 2.39, 18.88], [-7.14, 1.02, 19.63], [-5.36, 3.4, 21.0], [-7.14, 0.0, 21.75], [-5.36, 1.37, 22.5], [-7.14, 3.75, 23.87], [-5.35, 2.38, 24.62], [-7.14, 1.03, 25.35], [-5.34, 3.42, 26.78], [-7.13, 0.08, 27.36], [-5.35, 1.33, 28.11], [-3.57, 3.74, 6.61], [-1.79, 2.48, 7.51], [-3.57, 1.02, 8.08], [-1.79, 3.42, 9.52], [-3.57, 4.76, 10.27], [-1.79, 1.37, 11.02], [-3.57, 3.75, 12.38], [-1.79, 2.39, 13.14], [-3.57, 1.02, 13.89], [-1.79, 3.4, 15.26], [-3.57, 0.0, 16.01], [-1.79, 1.37, 16.76], [-3.57, 3.75, 18.13], [-1.79, 2.39, 18.88], [-3.57, 1.02, 19.63], [-1.79, 3.4, 21.0], [-3.57, 0.0, 21.75], [-1.79, 1.37, 22.5], [-3.57, 3.75, 23.87], [-1.78, 2.38, 24.61], [-3.57, 1.0, 25.35], [-1.79, 3.4, 26.74], [-3.55, 0.05, 27.47], [-1.87, 1.48, 28.19], [-0.0, 3.74, 6.61], [-8.93, 2.48, 7.51], [-0.0, 1.02, 8.08], [-8.93, 3.42, 9.52], [-0.0, 4.76, 10.27], [-8.93, 1.37, 11.02], [0.0, 3.75, 12.38], [-8.93, 2.39, 13.14], [0.0, 1.02, 13.89], [-8.93, 3.4, 15.26], [0.0, 0.0, 16.01], [-8.93, 1.37, 16.76], [0.0, 3.75, 18.13], [-8.93, 2.39, 18.88], [0.0, 1.02, 19.63], [-8.93, 3.4, 21.0], [0.0, 0.0, 21.75], [-8.93, 1.37, 22.5], [-10.71, 3.75, 23.88], [-8.94, 2.38, 24.63], [-10.71, 1.0, 25.4], [-8.96, 3.44, 26.78], [-0.09, 0.02, 27.51], [-8.71, 1.56, 28.29], [-5.82, 3.57, 47.15], [-8.5, 4.54, 47.15], [-6.73, 0.34, 46.73], [-4.05, 3.0, 46.73], [-7.87, 1.94, 46.11], [-5.19, 1.39, 46.12], [-6.36, 2.81, 45.28], [-9.04, 0.52, 45.28], [-7.15, 4.5, 44.87], [-4.47, 3.6, 44.87], [-8.89, 1.21, 43.48], [-6.21, 2.13, 43.48], [-4.34, 2.88, 43.12], [-7.02, 0.46, 43.12], [-5.51, 4.32, 42.33], [-8.19, 3.79, 42.33], [-4.01, 0.46, 41.52], [-6.69, 2.88, 41.52], [-4.81, 2.14, 41.19], [-7.49, 1.2, 41.19], [-6.54, 3.58, 39.74], [-9.22, 4.52, 39.74], [-7.34, 0.49, 39.41], [-4.66, 2.84, 39.41], [-8.52, 1.93, 38.6], [-5.84, 1.4, 38.6], [-7.01, 2.85, 37.8], [-4.33, 0.49, 37.8], [-7.81, 4.52, 37.47], [-5.14, 3.59, 37.47], [-4.19, 1.2, 36.02], [-6.87, 2.13, 36.02], [-4.99, 2.87, 35.68], [-7.67, 0.46, 35.69], [-6.16, 4.31, 34.87], [-8.85, 3.77, 34.88], [-4.67, 0.45, 34.06], [-7.32, 2.85, 34.1], [-5.44, 2.12, 33.71], [-8.15, 1.18, 33.75], [-7.2, 3.55, 32.36], [-4.44, 4.48, 32.25], [-7.94, 0.46, 31.98], [-5.3, 2.8, 31.89], [-9.19, 1.93, 31.23], [-6.48, 1.36, 31.16], [-7.66, 2.88, 30.42], [-4.94, 0.35, 30.38], [-8.5, 4.52, 30.15], [-5.89, 3.54, 30.1], [-0.46, 3.57, 47.15], [-3.14, 4.54, 47.15], [-1.37, 0.34, 46.73], [-9.41, 3.0, 46.73], [-2.51, 1.94, 46.11], [-10.55, 1.39, 46.12], [-1.0, 2.81, 45.28], [-3.68, 0.52, 45.28], [-1.79, 4.5, 44.87], [-9.83, 3.6, 44.87], [-3.53, 1.21, 43.48], [-0.85, 2.13, 43.48], [-9.7, 2.88, 43.12], [-1.66, 0.46, 43.12], [-0.15, 4.32, 42.33], [-2.83, 3.79, 42.33], [-9.36, 0.46, 41.52], [-1.33, 2.88, 41.52], [-10.17, 2.14, 41.19], [-2.13, 1.2, 41.19], [-1.19, 3.58, 39.74], [-3.86, 4.52, 39.74], [-1.99, 0.49, 39.41], [-10.02, 2.84, 39.41], [-3.16, 1.93, 38.6], [-0.48, 1.4, 38.6], [-1.65, 2.85, 37.8], [-9.69, 0.49, 37.8], [-2.46, 4.52, 37.47], [-10.49, 3.59, 37.47], [-9.55, 1.2, 36.02], [-1.51, 2.13, 36.02], [-10.35, 2.87, 35.68], [-2.31, 0.46, 35.69], [-0.83, 4.32, 34.85], [-3.49, 3.81, 34.85], [-10.0, 0.45, 34.13], [-1.99, 2.91, 34.08], [-0.14, 2.11, 33.78], [-2.78, 1.25, 33.74], [-1.83, 3.65, 32.16], [-9.94, 4.49, 32.35], [-2.57, 0.61, 32.0], [-10.65, 2.79, 32.06], [-3.73, 1.87, 31.04], [-1.07, 1.49, 31.11], [-2.21, 3.0, 30.2], [-10.27, 0.38, 30.51], [-3.37, 4.32, 29.5], [-0.52, 3.85, 29.62]], "relaxed_positions_A": [[-7.14, 3.74, 6.61], [-5.36, 2.48, 7.51], [-7.14, 1.02, 8.08], [-5.36, 3.42, 9.52], [-7.14, 4.76, 10.27], [-5.36, 1.37, 11.02], [-7.14, 3.75, 12.38], [-5.36, 2.39, 13.14], [-7.14, 1.02, 13.89], [-5.36, 3.4, 15.26], [-7.14, 0.0, 16.01], [-5.36, 1.37, 16.76], [-7.14, 3.75, 18.13], [-5.36, 2.39, 18.88], [-7.14, 1.02, 19.63], [-5.36, 3.4, 21.0], [-7.14, 0.0, 21.75], [-5.36, 1.37, 22.5], [-7.15, 3.75, 23.87], [-5.35, 2.38, 24.62], [-7.15, 1.03, 25.33], [-5.34, 3.43, 26.76], [-7.15, 0.05, 27.36], [-5.37, 1.32, 28.11], [-3.57, 3.74, 6.61], [-1.79, 2.48, 7.51], [-3.57, 1.02, 8.08], [-1.79, 3.42, 9.52], [-3.57, 4.76, 10.27], [-1.79, 1.37, 11.02], [-3.57, 3.75, 12.38], [-1.79, 2.39, 13.14], [-3.57, 1.02, 13.89], [-1.79, 3.4, 15.26], [-3.57, 0.0, 16.01], [-1.79, 1.37, 16.76], [-3.57, 3.75, 18.13], [-1.79, 2.39, 18.88], [-3.57, 1.02, 19.63], [-1.79, 3.4, 21.0], [-3.57, 0.0, 21.75], [-1.79, 1.37, 22.5], [-3.57, 3.75, 23.86], [-1.78, 2.39, 24.62], [-3.57, 1.01, 25.35], [-1.79, 3.42, 26.75], [-3.56, 0.04, 27.45], [-1.86, 1.47, 28.17], [-0.0, 3.74, 6.61], [-8.93, 2.48, 7.51], [-0.0, 1.02, 8.08], [-8.93, 3.42, 9.52], [-0.0, 4.76, 10.27], [-8.93, 1.37, 11.02], [0.0, 3.75, 12.38], [-8.93, 2.39, 13.14], [0.0, 1.02, 13.89], [-8.93, 3.4, 15.26], [0.0, 0.0, 16.01], [-8.93, 1.37, 16.76], [0.0, 3.75, 18.13], [-8.93, 2.39, 18.88], [0.0, 1.02, 19.63], [-8.93, 3.4, 21.0], [0.0, 0.0, 21.75], [-8.93, 1.37, 22.5], [-10.72, 3.76, 23.88], [-8.95, 2.38, 24.63], [-10.71, 1.02, 25.42], [-8.97, 3.44, 26.79], [-0.07, 0.02, 27.57], [-8.76, 1.52, 28.26], [-5.81, 3.54, 47.12], [-8.49, 4.52, 47.12], [-6.72, 0.31, 46.7], [-4.05, 2.98, 46.7], [-7.86, 1.92, 46.08], [-5.18, 1.37, 46.08], [-6.35, 2.79, 45.25], [-9.03, 0.5, 45.25], [-7.14, 4.48, 44.84], [-4.46, 3.58, 44.84], [-8.88, 1.19, 43.45], [-6.2, 2.1, 43.45], [-4.33, 2.85, 43.09], [-7.01, 0.44, 43.09], [-5.5, 4.29, 42.29], [-8.18, 3.77, 42.29], [-4.0, 0.44, 41.49], [-6.68, 2.85, 41.49], [-4.8, 2.11, 41.16], [-7.48, 1.18, 41.16], [-6.54, 3.56, 39.71], [-9.21, 4.49, 39.71], [-7.34, 0.47, 39.37], [-4.66, 2.82, 39.38], [-8.51, 1.91, 38.57], [-5.83, 1.38, 38.57], [-7.0, 2.83, 37.77], [-4.33, 0.47, 37.77], [-7.81, 4.5, 37.44], [-5.13, 3.56, 37.44], [-4.18, 1.18, 35.99], [-6.86, 2.11, 35.99], [-4.98, 2.85, 35.65], [-7.66, 0.43, 35.65], [-6.14, 4.29, 34.86], [-8.84, 3.75, 34.87], [-4.66, 0.42, 34.02], [-7.31, 2.83, 34.07], [-5.42, 2.1, 33.7], [-8.14, 1.15, 33.74], [-7.18, 3.53, 32.36], [-4.43, 4.46, 32.24], [-7.94, 0.42, 31.95], [-5.29, 2.78, 31.87], [-9.17, 1.91, 31.21], [-6.47, 1.33, 31.17], [-7.63, 2.83, 30.38], [-4.93, 0.34, 30.35], [-8.47, 4.47, 30.15], [-5.88, 3.52, 30.1], [-0.45, 3.54, 47.12], [-3.13, 4.52, 47.12], [-1.37, 0.31, 46.7], [-9.4, 2.98, 46.7], [-2.51, 1.92, 46.08], [-10.54, 1.37, 46.08], [-1.0, 2.79, 45.25], [-3.67, 0.5, 45.25], [-1.78, 4.48, 44.84], [-9.82, 3.58, 44.84], [-3.53, 1.19, 43.45], [-0.85, 2.1, 43.45], [-9.69, 2.85, 43.09], [-1.65, 0.44, 43.09], [-0.15, 4.29, 42.29], [-2.83, 3.77, 42.29], [-9.36, 0.44, 41.49], [-1.32, 2.85, 41.49], [-10.16, 2.11, 41.16], [-2.12, 1.18, 41.16], [-1.18, 3.56, 39.71], [-3.85, 4.49, 39.71], [-1.98, 0.47, 39.37], [-10.01, 2.82, 39.38], [-3.15, 1.91, 38.57], [-0.47, 1.38, 38.57], [-1.65, 2.83, 37.77], [-9.68, 0.47, 37.77], [-2.45, 4.5, 37.44], [-10.49, 3.56, 37.44], [-9.54, 1.18, 35.99], [-1.5, 2.11, 35.99], [-10.34, 2.85, 35.65], [-2.3, 0.43, 35.65], [-0.81, 4.29, 34.84], [-3.47, 3.78, 34.83], [-9.99, 0.43, 34.08], [-1.98, 2.9, 34.02], [-0.12, 2.09, 33.76], [-2.76, 1.22, 33.71], [-1.81, 3.64, 32.15], [-9.92, 4.47, 32.31], [-2.57, 0.59, 31.95], [-10.64, 2.77, 32.03], [-3.72, 1.86, 31.04], [-1.05, 1.47, 31.09], [-2.19, 2.97, 30.15], [-10.25, 0.38, 30.44], [-3.33, 4.33, 29.54], [-0.48, 3.85, 29.56]], "largest_force_eV_per_A": 0.067}, "notes_on_the_results": {"warnings": ["Alone, the slab of FeSe₂ has states deep in its gap, as a face that isn't fully reconstructed does. Its bare levels, the dipole and the work may therefore be far from a real surface's, and so may the line-up where the crystals hardly bond.", "The comparison with measurements had no search of the whole zone, and took every spin–orbit shift from r²SCAN, so it doesn't test how the edges of FeSe₂ are found here."]}, "run_times": ["structure search with the learned potential PET-MAD and D3 (172 atoms): 509 s on 16 vCPUs (AMD EPYC).", "r²SCAN+rVV10 potentials and edges of a bulk crystal in our DFT code, 2 runs (6 to 10 atoms): 5 to 6 s each on 16 vCPUs (AMD EPYC).", "HSE06 band edges of a bulk crystal in our DFT code, 2 runs (6 to 10 atoms): 7 to 12 s each on 16 vCPUs (AMD EPYC).", "r²SCAN+rVV10 relaxation of a slab in our DFT code, 3 runs (72 to 172 atoms): 67 to 1,320 s each on 16 vCPUs (AMD EPYC, Intel Xeon).", "r²SCAN+rVV10 single point of a slab in our DFT code, 3 runs (72 to 172 atoms): 31 to 391 s each on 16 vCPUs (AMD EPYC, Intel Xeon).", "HSE06 band edges of FeSe₂, at listed points and over the zone, in our DFT code (6 atoms): 11 s on 16 vCPUs (AMD EPYC).", "HSE06 band edges of Ga₂O₃, at listed points and over the zone, in our DFT code (10 atoms): 16 s on 16 vCPUs (Intel Xeon)."]}